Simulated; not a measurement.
{"series": "Selective deposition: HfCl₄ [hafnium tetrachloride] on a layer of each inhibitor on amorphous MoO₃ with 4.1 OH per nm² (a model of molybdenum's native oxide)", "what_changes": "the inhibitor", "about": "These values are gathered from the members' own records, and the series may have further members that aren't given here. A pair of members is compared in the methods that have both. The methods disagree on it if two put it in opposite orders, each by more than any stated margin, and it's otherwise too close to tell if one is within that margin. Signs are counted likewise. A percentage is null where the mean size is within the margin. Agreement between methods doesn't show that they're right.", "quantities": [{"quantity": "the whole precursor's adsorption energy on the full layer, in eV", "methods_and_checks": ["Plane-wave PAW DFT on slabs in the DFT code. Learned potentials proposed the structures, r²SCAN+rVV10 converged them, and any other method is a single point on those. Energies have no zero-point terms. Each member has the fastest of its searched reactions, by transition-state theory at 250 °C and 10 Pa, so the sort can change along the series. A product can fall back until its by-product leaves, or until a further step uses it up, which is assumed to take a second. An H atom that splits off an arriving molecule on a metal is assumed not to return. The layer is one packing in a small periodic cell, on an ideal slab, and a missing molecule repeats in every cell. A real layer has a range of gaps, and boundaries and dirt, and can spread aside to make room. A co-reactant can also change it, as by hydrolysing a silane's remaining ligands. So these numbers don't say whether a real film grows. No barrier in a layer has been checked against a measurement. Forty cases on layers were searched again, from another seed and with twice the effort. In r²SCAN+rVV10, 76 bound states moved by 0.06 eV on average (5% of the binding), and three were lower by 0.2 to 0.9 eV. 126 reactions' tops moved by 0.15 eV (13% of their mean distance from the gas's level): 12 were lower by 0.2 to 1.3 eV, and 14 higher by 0.2 to 1.0. So the fastest rate at 250 °C moved over a hundredfold on 17 of 75 faces. Both searches share their potentials and their rules for sites, and can miss the same path. These are calculated steps on ideal slabs, and no forecast of whether or where a film grows, even where the methods agree. A rule that we built on such steps called 22 of 50 published cases of selective deposition rightly (44%), where always saying “no selectivity” gets 25."], "members": [{"member": "AcOH [acetic acid]", "r²SCAN+rVV10": -1.41, "rev-vdW-DF2": -1.02, "optB88-vdW": -1.25, "HSE06-D3(BJ)": -1.05, "ωB97M-V": -1.3}, {"member": "BuPO₃H₂ [butylphosphonic acid]", "r²SCAN+rVV10": -1.37, "rev-vdW-DF2": -1.04, "optB88-vdW": -1.36, "HSE06-D3(BJ)": -1.34, "ωB97M-V": -1.69}, {"member": "BuSH [butanethiol]", "r²SCAN+rVV10": -0.56, "rev-vdW-DF2": -0.4, "optB88-vdW": -0.68, "HSE06-D3(BJ)": -0.43}, {"member": "EtOH [ethanol]", "r²SCAN+rVV10": -1.74, "rev-vdW-DF2": -1.44, "optB88-vdW": -1.69, "HSE06-D3(BJ)": -1.66, "ωB97M-V": -1.49}, {"member": "SiMe₂(NMe₂)₂ [bis(dimethylamino)dimethylsilane]", "r²SCAN+rVV10": -1.15, "rev-vdW-DF2": -0.88, "optB88-vdW": -1.2, "HSE06-D3(BJ)": -0.92}, {"member": "SiMe₃(NMe₂) [(dimethylamino)trimethylsilane]", "r²SCAN+rVV10": -1.0, "rev-vdW-DF2": -0.76, "optB88-vdW": -1.04, "HSE06-D3(BJ)": -0.94, "ωB97M-V": -1.1}, {"member": "aniline", "r²SCAN+rVV10": -1.19, "rev-vdW-DF2": -1.03, "optB88-vdW": -1.3, "HSE06-D3(BJ)": -1.37}, {"member": "pyridine", "r²SCAN+rVV10": -2.01, "rev-vdW-DF2": -1.83, "optB88-vdW": -2.06, "HSE06-D3(BJ)": -2.21}]}, {"quantity": "the energy of the fastest reaction's top on the full layer, from the reactants, in eV"}, {"quantity": "the whole precursor's adsorption energy on the layer with one molecule missing, in eV", "methods_and_checks": ["Plane-wave PAW DFT on slabs in the DFT code. Learned potentials proposed the structures, r²SCAN+rVV10 converged them, and any other method is a single point on those. Energies have no zero-point terms. Each member has the fastest of its searched reactions, by transition-state theory at 250 °C and 10 Pa, so the sort can change along the series. A product can fall back until its by-product leaves, or until a further step uses it up, which is assumed to take a second. An H atom that splits off an arriving molecule on a metal is assumed not to return. The layer is one packing in a small periodic cell, on an ideal slab, and a missing molecule repeats in every cell. A real layer has a range of gaps, and boundaries and dirt, and can spread aside to make room. A co-reactant can also change it, as by hydrolysing a silane's remaining ligands. So these numbers don't say whether a real film grows. No barrier in a layer has been checked against a measurement. Forty cases on layers were searched again, from another seed and with twice the effort. In r²SCAN+rVV10, 76 bound states moved by 0.06 eV on average (5% of the binding), and three were lower by 0.2 to 0.9 eV. 126 reactions' tops moved by 0.15 eV (13% of their mean distance from the gas's level): 12 were lower by 0.2 to 1.3 eV, and 14 higher by 0.2 to 1.0. So the fastest rate at 250 °C moved over a hundredfold on 17 of 75 faces. Both searches share their potentials and their rules for sites, and can miss the same path. These are calculated steps on ideal slabs, and no forecast of whether or where a film grows, even where the methods agree. A rule that we built on such steps called 22 of 50 published cases of selective deposition rightly (44%), where always saying “no selectivity” gets 25."], "members": [{"member": "AcOH [acetic acid]", "note": "The full layer's own pose binds less well without the missing molecule.", "r²SCAN+rVV10": -1.09, "rev-vdW-DF2": -0.85, "optB88-vdW": -1.07, "HSE06-D3(BJ)": -1.19, "ωB97M-V": -1.17}, {"member": "BuPO₃H₂ [butylphosphonic acid]", "r²SCAN+rVV10": -1.35, "rev-vdW-DF2": -0.98, "optB88-vdW": -1.34, "HSE06-D3(BJ)": -1.19}, {"member": "BuSH [butanethiol]", "r²SCAN+rVV10": -1.34, "rev-vdW-DF2": -1.12, "optB88-vdW": -1.35, "HSE06-D3(BJ)": -1.32}, {"member": "EtOH [ethanol]", "r²SCAN+rVV10": -1.65, "rev-vdW-DF2": -1.35, "optB88-vdW": -1.61, "HSE06-D3(BJ)": -1.4, "ωB97M-V": -1.37}, {"member": "SiMe₂(NMe₂)₂ [bis(dimethylamino)dimethylsilane]", "r²SCAN+rVV10": -1.18, "rev-vdW-DF2": -1.0, "optB88-vdW": -1.27, "HSE06-D3(BJ)": -1.17}, {"member": "SiMe₃(NMe₂) [(dimethylamino)trimethylsilane]", "r²SCAN+rVV10": -1.18, "rev-vdW-DF2": -0.97, "optB88-vdW": -1.28, "HSE06-D3(BJ)": -1.09, "ωB97M-V": -1.24}, {"member": "aniline", "r²SCAN+rVV10": -1.37, "rev-vdW-DF2": -1.14, "optB88-vdW": -1.4, "HSE06-D3(BJ)": -1.18}, {"member": "pyridine", "note": "The full layer's own pose binds less well without the missing molecule.", "r²SCAN+rVV10": -1.78, "rev-vdW-DF2": -1.53, "optB88-vdW": -1.76, "HSE06-D3(BJ)": -1.68}]}, {"quantity": "the energy of the fastest reaction's top on the layer with one molecule missing, from the reactants, in eV"}]}